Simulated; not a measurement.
{"formula": "FrSc(CO3)2", "space_group": "C2/c", "property": "effective masses", "method": {"name": "r²SCAN without spin–orbit coupling or phonons, as the bare bands' conductivity masses, averaged over each edge's carriers at 300 K", "program": "The DFT code and BoltzTraP2 26.3.1"}, "notes": ["A carrier's mass is the harmonic mean over directions.", "The distance to the next band is the least at one k-point, among the states within 0.1 eV of the edge.", "Values are capped at 50 mₑ. A heavier mass is only rough, and the interpolation's noise can make it far too light.", "Coordinates of k are in the reciprocal axes of the conventional cell.", "The remaining notes are on the crystal's structure and ground state.", "Nearly all the compounds of Fr from which the hull is built are copies of like elements' compounds, so a missing competing phase is likelier than usual.", "The gap in r²SCAN is typically 20 to 30% too narrow, by our tests."], "caution": "Some of these results are doubtful; see the notes after them.", "values": {"electron_mass_mₑ": 1.1, "electron_masses_by_direction_mₑ": {"along b": 0.85, "at 11° from a": 0.91, "at 11° from the normal to the ab plane": 2.1}, "electron_density_of_states_mass_mₑ": 1.1, "effective_density_of_conduction_states_at_300_K_per_cm3": 3e+19, "conduction_bottom_at": "zone-boundary point k = (0, 1, 0)", "distance_to_the_next_conduction_band_eV": 0.17, "hole_mass_mₑ": 4.6, "hole_masses_by_direction_mₑ": {"along b": 3.0, "along a": 3.3, "normal to the ab plane": "over 50"}, "hole_density_of_states_mass_mₑ": 9.3, "effective_density_of_valence_states_at_300_K_per_cm3": 7.2e+20, "valence_top_at": "Γ", "distance_to_the_next_valence_band_eV": 0.0}, "structure": {"cell": {"a": 8.94, "b": 9.362, "c": 7.86, "beta": 115.32}, "sites": [["Fr", "4e", 0, 0.1154, 0.25], ["Sc", "4e", 0, 0.6499, 0.25], ["C", "8f", 0.2085, 0.3857, 0.1976], ["O", "8f", 0.0981, 0.3477, 0.0365], ["O", "8f", 0.1557, 0.1848, 0.7235], ["O", "8f", 0.1837, 0.4922, 0.2851]], "relaxed_in": "r²SCAN", "starting_structure": "a guess, made by putting other elements into another crystal's structure, with its cell estimated from like compounds, by learned potentials and a fit to DFT's volumes"}, "ground_state": {"method": "r²SCAN", "program": "dft", "energy_above_hull_meV_per_atom": 0, "magnetic_order": "none"}, "notes_on_the_results": {"notes": ["Holes, whose edge lies at Γ: 3.01 mₑ along b, 3.27 along a and 62 normal to the ab plane, with a harmonic mean of 4.59. Their density-of-states mass, with all bands and valleys, is 9.35 mₑ. At the edge's own wavevector, the next band lies 0.06 eV lower. Among the states within 0.1 eV of the edge, that vertical distance falls to zero."], "on_the_method": {"known_error": "We have no test on bands as narrow as its holes', whose masses depend strongly on the functional, and whose real carriers often hop as small polarons, while in our tests the electrons' masses of 12 semiconductors were 8% off HSE06's."}}, "run_times": {"this_property": ["r²SCAN single point with band energies, 5 runs (20 atoms, 36 k-points): from 15 s (bands at 57 k-points) to 47 s (bands at 320 k-points) on 16 vCPUs (Intel Xeon), summing to 2.9 min.", "BoltzTraP2, band interpolation and Boltzmann transport (20 atoms, 6 bands, 575 irreducible k-points): 7 s on 4 vCPUs (AMD EPYC).", "Together these used 47 vCPU-minutes."]}}